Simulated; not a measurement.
{"material": "P-3m1 BaMg₂P₂(0001) on Pm-3m PbTiO₃(110)", "family": "junctions of semiconductors and insulators", "design": {"substrate": "PbTiO3 Pm-3m", "film": "BaMg2P2", "fit": 1}, "method": "One abrupt interface between two stoichiometric slabs in vacuum, at 0 K, with the film strained to the substrate. Indices are on the axes of each space group's standard setting. Each crystal was relaxed beforehand in r²SCAN+rVV10 in VASP. The learned potential PET-MAD ranked its faces and endings, and with D3 chose the arrangement, and but for magnetic metals and some other magnets set the film's thinning and inner displacements and each slab's far face, which DFT holds as they are. r²SCAN+rVV10 in our DFT code (PAW, 480 eV, dipole correction) relaxed up to 6 Å on each side of the interface, and the same atoms of each slab alone, for up to three pairs of endings. The values are those of the pair with the highest work of separation less the cost of its two cuts, which is the potential's less what the bare slabs gain in DFT. Band edges are those of the unstrained bulk crystals in HSE06, plus any spin–orbit shift from r²SCAN in VASP, lined up by the atoms' potentials in each slab's middle, and followed to the interface along any field there.", "check_against_measurements": {"summary": "The valence offsets were compared with published measurements on 103 pairs, whatever face was measured, and the conduction offsets on 40, many of them derived from measured gaps. They were 0.91 and 0.93 eV off (root mean square). Half of the valence offsets were within 0.38 eV, but 19 missed by over 1 eV, and the worst by 3.9 eV. Sorted afterwards, those with a face that is said to be made neutral by a partly filled plane, or with a warning of a field, did no better than predicting no change, and those with a gap of over 6 eV were about 1.2 eV off. The work and the dipole are unchecked. About a fifth of the library was added after this comparison: most of its magnets, ordered alloys and semimetals, every crystal of over 24 atoms, and those with Pr, Nd or a noble gas.", "properties": {"valence offset": {"bar": "missed, with a mean error in a change of 0.92 eV, against a bar of 0.35 and 1.76 for predicting no change", "least_change_taken_as_resolved": "0.95 eV"}, "conduction offset": {"bar": "missed, with a mean error in a change of 0.70 eV, against a bar of 0.35 and 1.42 for predicting no change", "least_change_taken_as_resolved": "0.95 eV"}}}, "warnings": ["Nothing tests how far the two crystals would react in time, or whether this interface could be grown. Other faces, endings or oxygen contents can give very different values."], "caution": "Some of these results are doubtful; see the notes after them.", "substrate": {"formula": "PbTiO3", "space_group": "Pm-3m", "lattice_lengths_A": [3.93, 3.93, 3.93], "face": "(110)", "cells_in_the_ending": 1, "outer_planes_before_relaxing": "O, PbTiO at 1.4 Å, O₂ at 2.8 Å (the cut goes through a plane of O₂, and leaves it partly filled, with O)", "on_the_relaxed_bare_face": "each element's outermost atom lies at a depth of 0.0 Å for Pb, 0.8 Å for O and 1.9 Å for Ti", "hse06_gap_eV": 2.71, "r2scan_rvv10_gap_without_spin_orbit_coupling_eV": 1.91, "spin_orbit_coupling_included": true, "bare_ionisation_energy_eV": 6.14, "bare_electron_affinity_eV": 3.43}, "film": {"formula": "BaMg2P2", "space_group": "P-3m1", "lattice_lengths_A": [4.35, 4.35, 7.578], "face": "(0001)", "cells_in_the_ending": 1, "outer_planes_before_relaxing": "Mg, P at 0.8 Å, Ba at 2.9 Å", "on_the_relaxed_bare_face": "each element's outermost atom lies at a depth of 0.0 Å for Mg, 0.5 Å for P and 2.7 Å for Ba", "note": "The lattice lengths are the unstrained crystal's, and the bare levels the strained film's.", "hse06_gap_eV": 1.76, "r2scan_rvv10_gap_without_spin_orbit_coupling_eV": 1.44, "spin_orbit_coupling_included": true, "bare_ionisation_energy_eV": 4.64, "bare_electron_affinity_eV": 2.89}, "fit": "5 cells of BaMg₂P₂(0001) on 4 of PbTiO₃(110), with [1-100] along [001], in 87.4 Å² and 215 atoms; the film is strained by +4.3% and +2.2% in the plane and −1.6% along its normal", "values": {"valence_offset_eV": 1.35, "conduction_offset_eV": 0.4, "work_of_separation_J_per_m2": 1.37, "shortest_distance_across_A": 1.93, "interface_dipole_eV": -0.15, "alignment": "staggered (type II), with the lower conduction edge in PbTiO₃ and the higher valence edge in BaMg₂P₂"}, "standard_errors": {}, "definitions": {"valence_offset_eV": "The film's valence edge less the substrate's.", "conduction_offset_eV": "The film's conduction edge less the substrate's.", "work_of_separation_J_per_m2": "The energy to part the interface into two relaxed slabs, with the film still strained.", "shortest_distance_across_A": "The shortest distance between an atom of the substrate and one of the film.", "interface_dipole_eV": "How far joining raises the film's levels against the substrate's, from where a common vacuum level puts them."}, "search": ["the learned potential PET-MAD, with D3's dispersion, relaxed 32 placings, and has a work of separation of 1.30 J/m² for this one", "PbTiO₃ ends, before relaxing and in one cell of its face, in O, PbTiO at 1.4 Å, O₂ at 2.8 Å (the cut goes through a plane of O₂, and leaves it partly filled, with O)", "BaMg₂P₂ ends, before relaxing and in one cell of its face, in Mg, P at 0.8 Å, Ba at 2.9 Å"], "other_endings": [], "bonding": "shortest distance across 1.93 Å (Mg–O, the film's atom first); contacts within 1.17 times their covalent radii and 0.7 Å of both atoms' shortest: Mg–O 6.9 per nm² at 1.93–2.27 Å, P–Pb 3.4 per nm² at 2.67–2.88 Å", "structure": {"cell_A": [[-7.859, 0.0, 0.0], [-3.93, -11.115, 0.0], [0.0, 0.0, 56.0]], "symbols": "O Pb Ti O O O Pb Ti O O O Pb Ti O O O Pb Ti O O O Pb Ti O O O Pb Ti O O O Pb Ti O O O Pb Ti O O O Pb Ti O O O Pb Ti O O O Pb Ti O O O Pb Ti O O O Pb Ti O O O Pb Ti O O O Pb Ti O O O Pb Ti O O O Pb Ti O O O Pb Ti O O O Pb Ti O O O Pb Ti O O O Pb Ti O O O Pb Ti O O O Pb Ti O O O Pb Ti O O O Pb Ti O O O Pb Ti O O O Pb Ti O O O Pb Ti O O Mg P Ba P Mg Mg P Ba P Mg Mg P Ba P Mg Mg P Ba P Mg Mg P Ba P Mg Mg P Ba P Mg Mg P Ba P Mg Mg P Ba P Mg Mg P Ba P Mg Mg P Ba P Mg Mg P Ba P Mg Mg P Ba P Mg Mg P Ba P Mg Mg P Ba P Mg Mg P Ba P Mg", "substrate_atoms": 140, "positions_from_the_learned_potential_A": [[-5.88, -1.72, 7.17], [-7.84, -6.16, 7.63], [-5.88, -2.72, 8.8], [-7.85, -2.7, 8.63], [-5.89, -4.33, 9.78], [-5.9, -1.47, 10.08], [-7.81, -2.52, 11.5], [-5.81, -5.41, 11.28], [-7.87, -5.6, 11.42], [-5.89, -1.39, 12.74], [-5.89, -4.17, 12.74], [-7.86, -5.56, 14.13], [-5.89, -2.78, 14.13], [-7.86, -2.78, 14.13], [-5.89, -4.17, 15.52], [-5.89, -1.39, 15.52], [-7.86, -2.78, 16.91], [-5.89, -5.56, 16.91], [-7.86, -5.56, 16.91], [-5.89, -1.39, 18.3], [-5.89, -4.17, 18.3], [-7.86, -5.56, 19.69], [-5.89, -2.78, 19.69], [-7.86, -2.78, 19.69], [-5.95, -4.24, 21.1], [-5.84, -1.48, 21.09], [-7.85, -2.53, 22.38], [-5.84, -5.48, 22.48], [-7.88, -5.71, 22.7], [-5.95, -1.38, 23.84], [-5.94, -4.32, 23.99], [-7.88, -5.28, 25.04], [-5.79, -2.69, 25.03], [-7.94, -3.0, 25.16], [-5.99, -2.07, 26.78], [-1.95, -1.72, 7.17], [-3.91, -6.16, 7.63], [-1.95, -2.72, 8.8], [-3.92, -2.7, 8.63], [-1.96, -4.33, 9.78], [-1.97, -1.47, 10.08], [-3.88, -2.52, 11.5], [-9.74, -5.41, 11.28], [-3.94, -5.6, 11.42], [-1.96, -1.39, 12.74], [-1.96, -4.17, 12.74], [-3.93, -5.56, 14.13], [-1.96, -2.78, 14.13], [-3.93, -2.78, 14.13], [-1.96, -4.17, 15.52], [-1.96, -1.39, 15.52], [-3.93, -2.78, 16.91], [-1.96, -5.56, 16.91], [-3.93, -5.56, 16.91], [-1.96, -1.39, 18.3], [-1.96, -4.17, 18.3], [-3.93, -5.56, 19.69], [-1.96, -2.78, 19.69], [-3.93, -2.78, 19.69], [-1.93, -4.23, 21.15], [-2.0, -1.43, 21.07], [-3.92, -2.51, 22.34], [-2.06, -5.47, 22.59], [-3.95, -5.63, 22.35], [-1.93, -1.46, 23.75], [-2.02, -4.36, 24.06], [-4.02, -6.04, 26.44], [-2.0, -2.63, 25.09], [-3.96, -2.82, 25.15], [-2.02, -1.78, 26.71], [-5.88, -7.28, 7.17], [-3.91, -0.61, 7.63], [-5.88, -8.28, 8.8], [-7.85, -8.26, 8.63], [-5.89, -9.89, 9.78], [-5.9, -7.03, 10.08], [-7.81, -8.08, 11.5], [-5.81, -10.97, 11.28], [-3.94, -0.05, 11.42], [-5.89, -6.95, 12.74], [-5.89, -9.73, 12.74], [-3.93, 0.0, 14.13], [-5.89, -8.34, 14.13], [-7.86, -8.34, 14.13], [-5.89, -9.73, 15.52], [-5.89, -6.95, 15.52], [-7.86, -8.34, 16.91], [-1.96, 0.0, 16.91], [-3.93, 0.0, 16.91], [-5.89, -6.95, 18.3], [-5.89, -9.73, 18.3], [-3.93, 0.0, 19.69], [-5.89, -8.34, 19.69], [-7.86, -8.34, 19.69], [-5.91, -9.74, 21.09], [-6.0, -6.97, 21.11], [-7.91, -8.14, 22.25], [-5.92, -11.02, 22.48], [-3.9, -0.04, 22.45], [-5.73, -7.03, 23.88], [-5.62, -9.86, 23.97], [-4.12, -0.52, 27.15], [-6.02, -8.42, 24.96], [-7.8, -8.41, 25.27], [-5.07, -8.21, 26.5], [-9.81, -7.28, 7.17], [-7.84, -0.61, 7.63], [-9.81, -8.28, 8.8], [-3.92, -8.26, 8.63], [-9.82, -9.89, 9.78], [-9.83, -7.03, 10.08], [-3.88, -8.08, 11.5], [-9.74, -10.97, 11.28], [-7.87, -0.05, 11.42], [-9.82, -6.95, 12.74], [-9.82, -9.73, 12.74], [0.0, 0.0, 14.13], [-9.82, -8.34, 14.13], [-3.93, -8.34, 14.13], [-9.82, -9.73, 15.52], [-9.82, -6.95, 15.52], [-3.93, -8.34, 16.91], [-5.89, 0.0, 16.91], [0.0, 0.0, 16.91], [-9.82, -6.95, 18.3], [-9.82, -9.73, 18.3], [0.0, 0.0, 19.69], [-9.82, -8.34, 19.69], [-3.93, -8.34, 19.69], [-9.79, -9.78, 21.02], [-9.77, -7.02, 21.15], [-3.82, -8.19, 22.42], [-9.85, -10.98, 22.53], [-7.83, -0.11, 22.29], [-10.03, -7.07, 23.92], [-9.94, -9.66, 23.75], [-7.81, -0.19, 26.29], [-9.58, -8.39, 25.21], [-10.05, -9.74, 26.37], [-9.91, -7.13, 26.75], [-4.14, -6.16, 48.83], [-5.45, -3.94, 48.32], [-2.82, -3.94, 46.2], [-4.14, -6.16, 44.17], [-5.45, -3.94, 43.42], [-4.13, -6.16, 41.57], [-5.45, -3.94, 40.82], [-2.83, -3.94, 38.77], [-4.14, -6.16, 36.71], [-5.45, -3.94, 35.96], [-4.13, -6.16, 34.12], [-5.45, -3.94, 33.37], [-2.83, -4.04, 31.31], [-4.07, -6.29, 29.17], [-5.82, -3.25, 28.37], [-8.07, -8.38, 48.83], [-9.38, -6.16, 48.32], [-6.75, -6.16, 46.2], [-8.07, -8.38, 44.17], [-9.38, -6.16, 43.42], [-8.06, -8.38, 41.57], [-9.37, -6.16, 40.82], [-6.76, -6.16, 38.77], [-8.07, -8.38, 36.71], [-9.38, -6.16, 35.96], [-8.06, -8.38, 34.12], [-9.37, -6.16, 33.37], [-6.71, -6.12, 31.26], [-8.09, -8.34, 29.38], [-9.19, -6.19, 28.46], [-4.14, -1.71, 48.83], [-9.38, -10.61, 48.32], [-6.75, -10.61, 46.2], [-4.14, -1.72, 44.17], [-9.38, -10.61, 43.42], [-4.13, -1.71, 41.57], [-9.37, -10.61, 40.82], [-6.76, -10.61, 38.77], [-4.14, -1.72, 36.71], [-9.38, -10.61, 35.96], [-4.13, -1.71, 34.12], [-9.37, -10.61, 33.37], [-6.8, -10.58, 31.26], [-4.05, -1.82, 29.52], [-10.27, -8.8, 28.02], [-4.14, -10.61, 48.83], [-5.45, -8.39, 48.32], [-10.68, -8.39, 46.2], [-4.14, -10.61, 44.17], [-5.45, -8.38, 43.42], [-4.13, -10.61, 41.57], [-5.45, -8.38, 40.82], [-10.69, -8.38, 38.77], [-4.14, -10.61, 36.71], [-5.45, -8.38, 35.96], [-4.13, -10.61, 34.12], [-5.45, -8.38, 33.37], [-10.67, -8.41, 31.39], [-4.29, -10.6, 29.02], [-5.63, -8.4, 28.41], [-8.07, -3.94, 48.83], [-1.52, -1.72, 48.32], [-6.75, -1.72, 46.2], [-8.07, -3.94, 44.17], [-1.52, -1.72, 43.42], [-8.06, -3.94, 41.57], [-1.52, -1.71, 40.82], [-6.76, -1.72, 38.77], [-8.07, -3.94, 36.71], [-1.52, -1.72, 35.96], [-8.06, -3.94, 34.12], [-1.52, -1.71, 33.37], [-6.79, -1.63, 31.32], [-8.07, -3.99, 29.28], [-1.58, -1.97, 28.59]], "relaxed_positions_A": [[-5.88, -1.72, 7.17], [-7.84, -6.16, 7.63], [-5.88, -2.72, 8.8], [-7.85, -2.7, 8.63], [-5.89, -4.33, 9.78], [-5.9, -1.47, 10.08], [-7.81, -2.52, 11.5], [-5.81, -5.41, 11.28], [-7.87, -5.6, 11.42], [-5.89, -1.39, 12.74], [-5.89, -4.17, 12.74], [-7.86, -5.56, 14.13], [-5.89, -2.78, 14.13], [-7.86, -2.78, 14.13], [-5.89, -4.17, 15.52], [-5.89, -1.39, 15.52], [-7.86, -2.78, 16.91], [-5.89, -5.56, 16.91], [-7.86, -5.56, 16.91], [-5.89, -1.39, 18.3], [-5.89, -4.17, 18.3], [-7.86, -5.56, 19.69], [-5.89, -2.78, 19.69], [-7.86, -2.78, 19.69], [-5.94, -4.23, 21.1], [-5.82, -1.46, 21.06], [-7.88, -2.58, 22.39], [-5.84, -5.49, 22.49], [-7.87, -5.68, 22.68], [-5.92, -1.4, 23.76], [-5.92, -4.3, 23.95], [-7.88, -5.3, 25.05], [-5.78, -2.67, 25.0], [-7.91, -3.01, 25.14], [-6.02, -1.84, 26.68], [-1.95, -1.72, 7.17], [-3.91, -6.16, 7.63], [-1.95, -2.72, 8.8], [-3.92, -2.7, 8.63], [-1.96, -4.33, 9.78], [-1.97, -1.47, 10.08], [-3.88, -2.52, 11.5], [-9.74, -5.41, 11.28], [-3.94, -5.6, 11.42], [-1.96, -1.39, 12.74], [-1.96, -4.17, 12.74], [-3.93, -5.56, 14.13], [-1.96, -2.78, 14.13], [-3.93, -2.78, 14.13], [-1.96, -4.17, 15.52], [-1.96, -1.39, 15.52], [-3.93, -2.78, 16.91], [-1.96, -5.56, 16.91], [-3.93, -5.56, 16.91], [-1.96, -1.39, 18.3], [-1.96, -4.17, 18.3], [-3.93, -5.56, 19.69], [-1.96, -2.78, 19.69], [-3.93, -2.78, 19.69], [-1.93, -4.19, 21.14], [-2.0, -1.41, 21.06], [-3.93, -2.55, 22.33], [-2.06, -5.51, 22.61], [-3.94, -5.62, 22.33], [-1.93, -1.47, 23.73], [-2.01, -4.37, 24.07], [-4.11, -6.04, 26.71], [-2.01, -2.64, 25.08], [-3.96, -2.82, 25.15], [-2.0, -1.8, 26.69], [-5.88, -7.28, 7.17], [-3.91, -0.61, 7.63], [-5.88, -8.28, 8.8], [-7.85, -8.26, 8.63], [-5.89, -9.89, 9.78], [-5.9, -7.03, 10.08], [-7.81, -8.08, 11.5], [-5.81, -10.97, 11.28], [-3.94, -0.05, 11.42], [-5.89, -6.95, 12.74], [-5.89, -9.73, 12.74], [-3.93, 0.0, 14.13], [-5.89, -8.34, 14.13], [-7.86, -8.34, 14.13], [-5.89, -9.73, 15.52], [-5.89, -6.95, 15.52], [-7.86, -8.34, 16.91], [-1.96, 0.0, 16.91], [-3.93, 0.0, 16.91], [-5.89, -6.95, 18.3], [-5.89, -9.73, 18.3], [-3.93, 0.0, 19.69], [-5.89, -8.34, 19.69], [-7.86, -8.34, 19.69], [-5.89, -9.74, 21.07], [-5.98, -6.98, 21.09], [-7.94, -8.14, 22.27], [-5.95, -11.03, 22.47], [-3.89, -0.01, 22.45], [-5.72, -7.03, 23.89], [-5.6, -9.84, 23.93], [-4.06, -0.39, 27.24], [-6.02, -8.42, 24.96], [-7.8, -8.43, 25.3], [-5.07, -8.24, 26.51], [-9.81, -7.28, 7.17], [-7.84, -0.61, 7.63], [-9.81, -8.28, 8.8], [-3.92, -8.26, 8.63], [-9.82, -9.89, 9.78], [-9.83, -7.03, 10.08], [-3.88, -8.08, 11.5], [-9.74, -10.97, 11.28], [-7.87, -0.05, 11.42], [-9.82, -6.95, 12.74], [-9.82, -9.73, 12.74], [0.0, 0.0, 14.13], [-9.82, -8.34, 14.13], [-3.93, -8.34, 14.13], [-9.82, -9.73, 15.52], [-9.82, -6.95, 15.52], [-3.93, -8.34, 16.91], [-5.89, 0.0, 16.91], [0.0, 0.0, 16.91], [-9.82, -6.95, 18.3], [-9.82, -9.73, 18.3], [0.0, 0.0, 19.69], [-9.82, -8.34, 19.69], [-3.93, -8.34, 19.69], [-9.79, -9.75, 21.03], [-9.77, -7.0, 21.11], [-3.85, -8.23, 22.41], [-9.89, -10.98, 22.53], [-7.82, -0.1, 22.27], [-9.98, -7.07, 23.86], [-9.98, -9.67, 23.78], [-7.8, -0.21, 26.23], [-9.59, -8.39, 25.24], [-10.05, -9.73, 26.41], [-9.94, -7.09, 26.68], [-4.08, -6.35, 48.86], [-5.4, -4.13, 48.36], [-2.77, -4.12, 46.23], [-4.08, -6.35, 44.2], [-5.4, -4.12, 43.45], [-4.08, -6.35, 41.6], [-5.39, -4.12, 40.86], [-2.77, -4.12, 38.8], [-4.08, -6.35, 36.75], [-5.4, -4.12, 36.0], [-4.08, -6.35, 34.15], [-5.39, -4.12, 33.4], [-2.8, -4.21, 31.3], [-3.9, -6.69, 29.29], [-6.04, -2.95, 28.26], [-8.01, -8.57, 48.86], [-9.32, -6.35, 48.36], [-6.7, -6.35, 46.23], [-8.01, -8.57, 44.2], [-9.33, -6.35, 43.45], [-8.0, -8.57, 41.6], [-9.32, -6.34, 40.86], [-6.7, -6.35, 38.8], [-8.01, -8.57, 36.75], [-9.33, -6.35, 36.0], [-8.0, -8.57, 34.15], [-9.32, -6.34, 33.4], [-6.64, -6.31, 31.25], [-8.03, -8.52, 29.31], [-9.07, -6.35, 28.38], [-4.08, -1.9, 48.86], [-9.32, -10.79, 48.36], [-6.7, -10.79, 46.23], [-4.08, -1.9, 44.2], [-9.33, -10.79, 43.45], [-4.08, -1.9, 41.6], [-9.32, -10.79, 40.86], [-6.7, -10.79, 38.8], [-4.08, -1.9, 36.75], [-9.33, -10.79, 36.0], [-4.08, -1.9, 34.15], [-9.32, -10.79, 33.4], [-6.75, -10.75, 31.29], [-4.07, -1.96, 29.47], [-10.37, -8.83, 28.09], [-4.08, -10.79, 48.86], [-5.4, -8.57, 48.36], [-10.63, -8.57, 46.23], [-4.08, -10.79, 44.2], [-5.4, -8.57, 43.45], [-4.08, -10.79, 41.6], [-5.39, -8.57, 40.86], [-10.63, -8.57, 38.8], [-4.08, -10.79, 36.75], [-5.4, -8.57, 36.0], [-4.08, -10.79, 34.15], [-5.39, -8.57, 33.4], [-10.58, -8.62, 31.46], [-4.25, -10.82, 29.04], [-5.62, -8.64, 28.4], [-8.01, -4.12, 48.86], [-1.47, -1.9, 48.36], [-6.7, -1.9, 46.23], [-8.01, -4.12, 44.2], [-1.47, -1.9, 43.45], [-8.0, -4.12, 41.6], [-1.46, -1.9, 40.86], [-6.7, -1.9, 38.8], [-8.01, -4.12, 36.75], [-1.47, -1.9, 36.0], [-8.0, -4.12, 34.15], [-1.46, -1.9, 33.4], [-6.75, -1.82, 31.4], [-8.04, -4.12, 29.21], [-1.59, -2.09, 28.56]], "largest_force_eV_per_A": 0.046}, "notes_on_the_results": {"warnings": ["PbTiO₃'s bare levels, and so the dipole, are those of its partly filled plane, and may be far from a real surface's. So may the line-up, where the crystals hardly bond.", "The joined cell has rearranged, moving an atom of O in PbTiO₃ by 2.5 Å and an atom of Mg in BaMg₂P₂ by 2.3 Å, and another search could end elsewhere.", "The crystals have begun to react or mix, and the values include that. These atoms have lost at least half of their shortest bonds to their own crystal, and are bonded to the other: 2 Pb of PbTiO₃ (from O to P).", "Alone, the slab of PbTiO₃ has rearranged, moving an atom of O by 2.7 Å, much as in the joined cell. Its bare levels are that slab's, and the work is measured against it."]}, "run_times": ["structure search with the learned potential PET-MAD and D3 (215 atoms): 878 s on 16 vCPUs (AMD EPYC).", "r²SCAN+rVV10 potentials and edges of a bulk crystal in our DFT code, 2 runs (5 atoms): 4 to 7 s each on 16 vCPUs (AMD EPYC).", "HSE06 band edges of a bulk crystal in our DFT code, 2 runs (5 atoms): 5 to 8 s each on 16 vCPUs (AMD EPYC).", "r²SCAN+rVV10 relaxation of a slab in our DFT code, 3 runs (75 to 215 atoms): 74 to 836 s each on 16 vCPUs (AMD EPYC).", "r²SCAN+rVV10 single point of a slab in our DFT code, 3 runs (75 to 215 atoms): 46 to 349 s each on 16 vCPUs (AMD EPYC, Intel Xeon)."]}